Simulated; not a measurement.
{"property": "energy of slip along a plane", "host": "TiAl", "host_structure": "L1₀", "slip": "slip by 1/6[1 1 -2] on (1 1 1)", "condition": "+2% of biaxial strain", "series": ["The slip by 1/6[1 1 -2] on (1 1 1) in L1₀ TiAl, by biaxial strain"], "definition": "It's the generalised stacking-fault energy: the excess over the perfect crystal, for each unit of area, as the crystal above a plane slips on that below. Its highest value is the unstable fault energy, and isn't a dislocation's Peierls barrier. On the straight path the atoms and the cell relax only along the normal. No atom relaxes along the vector, and the plane keeps its smallest cell, so a lower route may exist. The strain lies in the fault's plane, and the crystal is free along the normal.", "method": "r²SCAN, with plane waves and PAW, in a leaning periodic cell of 20 atoms with no vacuum, and one slip plane in its 23 Å. The learned potential PET-MAD mapped 77 shifts, up to 0.6 Å to either side of the straight path, in the unstrained neutral crystal. It found no route over 4% lower, and r²SCAN's top fell by under 2% when it was shaken and freed sideways. The plane waves faded out smoothly about a cutoff of 360 eV, with Gaussian smearing of 0.2 eV, and energies are taken to zero width. It was relaxed on 12×7×1 k-points, and its energy is on 20×11×2. The DFT code's search for lower electronic states ran on each final structure, and included magnetic ones. PBEsol, RPBE and LDA repeated the highest points and the end as single points on r²SCAN's structures, at 330, 330 and 330 eV. The structures were scaled by 0.994 for PBEsol, 1.012 for RPBE and 0.984 for LDA, which brings the pure host to that functional's own volume. There is no spin–orbit coupling, and no vibration or temperature. Neighbours are listed out to 3.43 Å, or to 1.22 times the nearest one's distance if that is more.", "known_errors": "The energy of slip hasn't been checked against measurements. Cells half as long again moved six curves' tops by 0.3% on average. A search on a wider grid, with about four times the points, found no lower unbroken path for any of 20 curves drawn at random. The effect of strain or of carriers hasn't been checked against measurements.", "geometry_r2SCAN": {"vector_in_the_printed_cells_ang": [0.0, -1.68, 0.0], "its_length_ang": 1.68, "gap_between_the_atomic_planes_ang": 2.294}, "straight_path": {"highest_energy_mJ_per_m2": {"r2SCAN": 382, "PBEsol": 358, "RPBE": 334, "LDA": 368}, "agreement": "The methods agree on the sign. They span 48, or 13% of their mean size.", "its_share_of_the_vector": 0.63, "steepest_slope_r2SCAN_GPa": 5.58, "curve_r2SCAN": {"share_of_the_vector": [0.1, 0.2, 0.3, 0.4, 0.5, 0.6, 0.63, 0.7, 0.8, 0.9, 1.0], "energy_mJ_per_m2": [33.6, 112, 204, 289, 351, 380, 382, 372, 327, 261, 200], "restoring_stress_GPa": [3.62, 5.34, 5.47, 4.52, 2.82, 0.66, -0.04, -1.64, -3.62, -4.3, -2.83], "expansion_along_the_normal_ang": [0.01, 0.04, 0.06, 0.08, 0.09, 0.08, 0.08, 0.06, 0.03, 0.0, -0.03], "shortest_distance_across_the_plane_ang": ["Al–Ti 2.82", "Al–Ti 2.80", "Al–Ti 2.80", "Al–Ti 2.81", "Al–Ti 2.81", "Al–Ti 2.82", "Ti–Al 2.82", "Al–Ti 2.81", "Ti–Al 2.81", "Ti–Al 2.81", "Ti–Al 2.82"]}, "at_the_highest_point_r2SCAN": {"on_the_coarser_mesh_mJ_per_m2": 364, "nearest_inequivalent_atoms": [{"element": "Ti", "height_ang": -3.47, "neighbours_ang": "1 Ti at 2.787, 2 Al at 2.826, 1 Ti at 2.834, 2 Al at 2.840, 2 Ti at 2.869, 4 Al at 2.900", "bader_charge_e": 0.75}, {"element": "Al", "height_ang": -3.43, "neighbours_ang": "1 Al at 2.750, 1 Al at 2.827, 2 Ti at 2.847, 2 Ti at 2.863, 2 Al at 2.869, 4 Ti at 2.900", "bader_charge_e": -0.67}, {"element": "Al", "height_ang": -1.21, "neighbours_ang": "1 Al at 2.750, 2 Ti at 2.815, 2 Ti at 2.826, 2 Al at 2.869, 4 Ti at 2.900, 1 Al at 3.427", "bader_charge_e": -0.83}, {"element": "Ti", "height_ang": -1.14, "neighbours_ang": "2 Al at 2.815, 1 Ti at 2.834, 2 Al at 2.847, 2 Ti at 2.869, 4 Al at 2.900, 1 Ti at 3.335", "bader_charge_e": 0.77}, {"element": "Ti", "height_ang": 1.21, "neighbours_ang": "2 Al at 2.815, 1 Ti at 2.834, 2 Al at 2.847, 2 Ti at 2.869, 4 Al at 2.900, 1 Ti at 3.335", "bader_charge_e": 0.77}, {"element": "Al", "height_ang": 1.27, "neighbours_ang": "1 Al at 2.750, 2 Ti at 2.815, 2 Ti at 2.826, 2 Al at 2.869, 4 Ti at 2.900, 1 Al at 3.427", "bader_charge_e": -0.83}], "cell_ang": [[2.869, 0.0, 0.0], [0.0, 5.04, 0.0], [0.0, -2.117, 23.02]], "atoms_ang": ["Ti 0.000 3.414 1.107", "Al 1.434 0.895 1.108", "Ti 0.000 1.797 3.398", "Al 1.434 4.317 3.402", "Ti 0.000 0.179 5.698", "Al 1.434 2.699 5.688", "Ti 0.000 3.601 7.967", "Al 1.434 1.081 8.006", "Ti 0.000 1.983 10.294", "Al 1.434 -0.537 10.229", "Ti 0.000 -0.693 12.646", "Al 1.434 1.827 12.711", "Ti 0.000 2.729 14.973", "Al 1.434 0.209 14.934", "Ti 0.000 1.111 17.242", "Al 1.434 -1.409 17.252", "Ti 0.000 -0.507 19.542", "Al 1.434 2.013 19.538", "Ti 0.000 2.915 21.833", "Al 1.434 0.395 21.832"]}}, "straight_path's_end": "It still bears a restoring stress of −2.8 GPa in r²SCAN, so it isn't at a minimum, and its energy would fall if it relaxed along the vector.", "energy_at_the_straight_path's_end_mJ_per_m2": {"r2SCAN": 200, "PBEsol": 167, "RPBE": 173, "LDA": 169}, "perfect_crystal_r2SCAN": {"space_group": "P4/mmm (123)", "unstrained_cell_to_which_the_indices_refer": {"a_ang": 3.977, "b_ang": 3.977, "c_ang": 4.062, "alpha": 90.0, "beta": 90.0, "gamma": 90.0}, "bulk_modulus_at_fixed_shape_and_sites_GPa": 121, "stress_xx_yy_zz_GPa_tension_positive": [4.9, 5.6, 0.0], "atoms": [{"element": "Ti", "neighbours_ang": "2 Ti at 2.807, 4 Al at 2.852, 2 Ti at 2.869, 4 Al at 2.899", "bader_charge_e": 0.76}, {"element": "Al", "neighbours_ang": "2 Al at 2.807, 4 Ti at 2.852, 2 Al at 2.869, 4 Ti at 2.899", "bader_charge_e": -0.76}]}, "notes_on_the_results": {"doubts": ["For 12 of the structures r²SCAN's search found a state with moments on most atoms of an element, of up to 0.7 μB, and up to 3.6 meV an atom lower. The host isn't a magnet, so that was taken as the functional's error, and the state without spin is given."]}, "run_times": ["r²SCAN relaxation of the perfect crystal, in the DFT code (2 atoms): 26 s on 8 vCPUs (AMD EPYC).", "a search of paths of slip on the learned potential PET-MAD (12 atoms): 27 s on 16 vCPUs (AMD EPYC).", "r²SCAN single points of the perfect crystal, in the DFT code (20 atoms): 2,074 s on 8 vCPUs (Intel Xeon).", "r²SCAN relaxations and single points along a slip, in the DFT code, 3 runs (20 atoms): 593 to 8,756 s each on 16 vCPUs (AMD EPYC, Intel Xeon 6975P-C).", "PBEsol search for the perfect crystal's volume, in the DFT code (2 atoms): 9 s on 8 vCPUs (AMD EPYC).", "PBEsol single points on r²SCAN's structures, in the DFT code (20 atoms): 289 s on 16 vCPUs (Intel Xeon).", "RPBE search for the perfect crystal's volume, in the DFT code (2 atoms): 12 s on 8 vCPUs (AMD EPYC).", "RPBE single points on r²SCAN's structures, in the DFT code (20 atoms): 97 s on 16 vCPUs (AMD EPYC).", "LDA search for the perfect crystal's volume, in the DFT code (2 atoms): 6 s on 8 vCPUs (AMD EPYC).", "LDA single points on r²SCAN's structures, in the DFT code (20 atoms): 372 s on 16 vCPUs (Intel Xeon)."]}